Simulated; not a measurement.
{"reaction": "MoCl5 + Si(NH2)(OSiH3)3 → Mo(NH2)Cl4 + SiCl(OSiH3)3", "site": "Si(NH2)(OSiH3)3 stands for an amino group on oxide. The surface is silicon oxynitride.", "what": "Exchange. It breaks Mo–Cl and Si–N, and makes Mo–N and Si–Cl.", "about": "In area-selective deposition, unwanted growth often starts at a few sites or flaws of the surface that should stay bare. This is one first reaction at such a site, of a precursor, a fragment of one, an inhibitor, a co-reactant or a by-product. The second reactant is a small molecule that stands for one site of a surface, and its other groups only cap the bonds that would go on into the solid. It's free in the gas, so it lacks the solid's stiffness, crowding and neighbouring sites, and a cap that bends round and binds can set a value or a trend. Each molecule is taken as a monomer, though some dimerise, as many of Al's do. The entropies and rates are those of two free molecules, so they don't give a chance of sticking to a surface. The reaction was listed by rule, so the same pair may react faster in another way, and its molecules may never have been made. A complex may be held by a cap, and needn't be the lowest. Formulas show which atoms were joined at the start, and no multiple bonds.", "method": {"program": "PySCF 2.15.1, in Gaussian basis sets with density fitting. Elements beyond Kr have scalar-relativistic core potentials, and lighter ones no relativity.", "search": "The learned potential OrbMol-v2 searched each molecule's shapes, conformers and spins. It sought the path from random guesses with the bonds half made, and by drawing the free molecules together, and followed each saddle down on both sides. Isomers of one complex are taken to interconvert freely.", "structures": "The lowest few forms of each molecule and the lowest path's saddles were relaxed in ωB97X-D3(BJ), in def2-TZVP with def2-SVP on C and H. So were that path's intermediates, and the reactants' complex and the deepest one where the potential binds them by over 34 kJ/mol, in one whole spin. That functional also gave the harmonic vibrations (by finite differences), the dipoles, the Mayer bond orders and the Hirshfeld charges, whose free atoms are spherical, spin-restricted Hartree–Fock ones.", "energies": "Single points on those structures in def2-TZVPD, with no counterpoise correction. ωB97M-V is the main method, and each molecule has the spin that is lowest in it. Open shells are unrestricted, and so is a singlet saddle, pair's complex or molecule with a partly filled d shell, where ωB97X-D3(BJ) finds that lower. Those states were tested for stability only in that functional, from which the others start. The d⁰ molecules of Cr, Ru and Os were tested too, unless a doubt says otherwise, but are taken as open shells only where all four functionals prefer that by 8 kJ/mol or more, since exact exchange favours it. Other singlet molecules are restricted and untested. r²SCAN has no exact exchange, and usually puts barriers too low. Spin–orbit coupling is left out, but for the levels of free O, OH and halogen atoms, which are from separate first-order PBE0 runs in our DFT code.", "CCSD(T)": "On restricted Hartree–Fock orbitals with a frozen core, in def2-TZVPP, plus MP2's change on going to def2-QZVPP. It isn't extrapolated to a complete basis. Transition metals' outer s and p shells, and the d shells of Ga to Br and In to I, are correlated in these valence bases with no counterpoise correction, which overbinds their saddles and complexes (by up to 26 kJ/mol, or 39%, in a few tests in MP2).", "thermal_terms": "Ideal gases at 1 bar, of rigid rotors with unscaled harmonic vibrations, each in one conformer. The entropy of modes under about 100 cm⁻¹ is damped by Grimme's formula. All the methods share these terms.", "rates": "Transition-state theory from the free reactants over each saddle, with Eckart's tunnelling. That is in series with their meeting, as hard spheres 5 Å across, and with the products' parting, by detailed balance with such a meeting (or for a single product, with its falling apart at kT/h). They're forward rates, in the limit of high pressure, with any complex in a steady state. An error of 10 kJ/mol changes one eightfold at 300 °C. The shared entropies' error can be tenfold too, and isn't in the spread."}, "known_errors": ["Against measurements on small molecules, ωB97M-V missed three of our five marks. Its reaction enthalpies are off by 7 kJ/mol on average (8%) in 27 cases with no transition metal, which passed, and by 20 (24%) in 14 with one, which missed. Its 16 rates of abstraction are off threefold on average, which passed. Its 12 other rates are off twentyfold, and their changes between like cases by 106%, which missed. The worst are its only two of transition metals: Ti(NMe2)4 with NH3 is ten million times too slow, for no known reason, and Fe(CO)4 with H2, which changes spin, 20,000 times too fast. Its 20 activation energies are off by 7 kJ/mol (42%), which missed. In that order CCSD(T), which lacks that Ti case, is off by 6%, 16%, elevenfold, eightfold and 21%. Four more cases have no calculated rate. Nearly all the rates are of silanes and germanes, and none is of Mo, W, Ru, Rh or Ir, nor of an exchange between centres, a silylation, an addition to an oxo or a transfer of O.", "In 47 random cases with a rate, most of them small, a separate search from other random starts gave one over ten times higher in 1 (2%), by 300,000 times, and over ten times lower in 2.", "DFT refines only the potential's lowest saddle for a stage, unless that fails. ", "No site's model was checked against a measurement on a surface. So a small difference between two sites may be chance."], "molecules": {"MoCl5": {"spin": "doublet", "reacting_bonds": ["Mo–Cl 2.28 Å, order 1.13"], "charges_e": ["Mo +0.65"], "dipole_D": 1.23, "symmetry_number": 2}, "Si(NH2)(OSiH3)3": {"spin": "singlet", "reacting_bonds": ["Si–N 1.70 Å, order 1.31"], "charges_e": ["Si +0.58"], "dipole_D": 1.16, "symmetry_number": 1}, "Mo(NH2)Cl4": {"spin": "doublet", "reacting_bonds": ["Mo–N 1.86 Å, order 1.41"], "charges_e": ["Mo +0.70"], "dipole_D": 2.64, "symmetry_number": 2}, "SiCl(OSiH3)3": {"spin": "singlet", "reacting_bonds": ["Si–Cl 2.06 Å, order 1.12"], "charges_e": ["Si +0.57"], "dipole_D": 0.12, "symmetry_number": 3}}, "reaction_enthalpy_at_298_K_kJ_mol": {"ωB97M-V": -56.6, "PW6B95-D3(BJ)": -49.0, "PBE0-D3(BJ)": -52.3, "r²SCAN-D4": -51.0, "CCSD(T)": -55.5, "range": "7.6 kJ/mol, 14% of their mean size", "signs": "agree"}, "of_which_zero_point_kJ_mol": 1.8, "reaction_entropy_at_298_K_J_mol_K": -9.7, "ωB97M-V_reaction_free_energy_at_1_bar_kJ_mol": {"100 °C": -52.7, "200 °C": -51.2, "300 °C": -49.6, "400 °C": -47.9}, "paths": [{"whole_spin": "doublet", "tries": 272, "path": "The lowest found. A lower one may exist.", "stages": [{"saddle_between": "the reactants' complex and the products' complex, by descents on the potential, whose saddle is like this one", "imaginary_mode_cm-1": "248i", "enthalpy_over_the_free_reactants_at_298_K_kJ_mol": {"ωB97M-V": -0.9, "PW6B95-D3(BJ)": -1.1, "PBE0-D3(BJ)": 0.2, "r²SCAN-D4": 8.4, "range": "9.5 kJ/mol, of values near zero", "signs": "too near zero to tell"}, "of_which_zero_point_kJ_mol": 6.2, "entropy_at_298_K_J_mol_K": -223.8, "parting": ["Mo–Cl 2.66 Å, order 0.44", "Si–N 2.34 Å, order 0.38"], "forming": ["Mo–N 1.99 Å, order 0.97", "Si–Cl 2.12 Å, order 0.85"], "charge_on_the_first_reactants_atoms_e": 0.04, "spin_on_them": 1.01, "structure_Å": "Mo 0.00 0.00 0.00; Cl -0.80 1.88 0.93; Cl -1.05 0.25 -2.02; Cl -2.32 -0.83 1.00; Cl 1.03 -0.84 1.87; Cl 1.93 0.72 -0.83; N -0.15 -1.93 -0.46; H 0.55 -2.54 -0.04; H -0.33 -2.15 -1.43; Si -2.03 -2.88 0.55; O -3.40 -3.42 1.30; Si -4.78 -2.93 2.03; H -5.42 -1.83 1.27; H -4.48 -2.46 3.41; H -5.69 -4.10 2.09; O -0.86 -3.61 1.41; Si -0.84 -3.98 3.03; H -1.56 -5.26 3.26; H 0.58 -4.12 3.43; H -1.49 -2.89 3.80; O -2.28 -3.33 -0.99; Si -3.64 -4.03 -1.64; H -3.43 -4.07 -3.10; H -4.84 -3.21 -1.33; H -3.82 -5.40 -1.11"}], "lowest_complexes_found": [{"what": "the reactants' complex", "enthalpy_over_the_free_reactants_at_298_K_kJ_mol": {"ωB97M-V": -101.7, "PW6B95-D3(BJ)": -109.0, "PBE0-D3(BJ)": -103.1, "r²SCAN-D4": -95.5, "range": "13.5 kJ/mol, 13% of their mean size", "signs": "agree"}, "entropy_at_298_K_J_mol_K": -218.1, "parting": ["Mo–Cl 2.33 Å, order 1.00", "Si–N 1.78 Å, order 0.97"], "forming": ["Mo–N 2.27 Å, order 0.48", "Si–Cl 3.39 Å, order 0.07"], "charge_on_the_first_reactants_atoms_e": -0.07, "spin_on_them": 0.98}]}], "rates": {"°C": [100, 200, 300, 400], "log10_rate_constant_cm3_per_molecule_and_s": {"ωB97M-V": [-18.0, -17.9, -17.8, -17.7], "PW6B95-D3(BJ)": [-18.0, -17.9, -17.8, -17.7], "PBE0-D3(BJ)": [-18.2, -18.0, -17.9, -17.8], "r²SCAN-D4": [-19.3, -18.9, -18.6, -18.4], "range": [1.3, 1.0, 0.8, 0.7]}, "ωB97M-V_log10_chance_per_collision": [-8.3, -8.3, -8.2, -8.1], "ωB97M-V_limited_at_300_°C_by": "a saddle", "ωB97M-V_tunnelling_factor_at_the_highest_saddle": [1.0, 1.0, 1.0, 1.0]}, "doubts": ["Some of these results are doubtful; see the notes after them."], "notes_on_the_results": {"doubts": ["Its highest saddle lies below the free reactants in electronic energy, where transition-state theory overstates the rate. No barrier was sought on the way into the complex before it."]}, "run_times": ["search over shapes, conformers and spins, with the learned potential OrbMol-v2, 4 runs (6 to 19 atoms): 19 to 65 s each on 4 vCPUs (AMD EPYC, Intel Xeon).", "ωB97X-D3(BJ) relaxations and vibrations, and single points in four functionals, in PySCF, 4 runs (6 to 19 atoms): 846 to 1,923 s each on 16 vCPUs (AMD EPYC).", "search for a reaction's path, with the learned potential OrbMol-v2, 2 runs (25 atoms): 1,232 to 1,274 s each on 16 vCPUs (AMD EPYC).", "ωB97X-D3(BJ) saddle search and vibrations, and single points in four functionals, in PySCF (25 atoms): 12,399 s on 32 vCPUs (AMD EPYC).", "ωB97X-D3(BJ) relaxation of a complex, its vibrations, and single points in four functionals, in PySCF (25 atoms): 15,584 s on 32 vCPUs (Intel Xeon).", "CCSD(T) in a triple-zeta basis, and MP2 in that and a quadruple-zeta one, in PySCF, 2 runs (6 to 8 atoms): 2,445 to 5,828 s each on 16 vCPUs (AMD EPYC).", "CCSD(T) in a triple-zeta basis, and MP2 in that and a quadruple-zeta one, in PySCF, 2 runs (17 to 19 atoms): 2,219 to 2,468 s each on 32 vCPUs (AMD EPYC)."]}